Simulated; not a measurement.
{"property": "segregation of a dopant, solute or vacancy to a planar fault", "host": "Ge", "host_structure": "diamond-cubic", "fault": "coherent twin boundary on (1 1 1)", "guest": "Te on a site of Ge, neutral", "series": ["Guests on sites of Ge at the coherent twin boundary on (1 1 1) in diamond-cubic Ge"], "definition": "A segregation energy is that of the cell with the guest at a site, less that with it at the reference, 7.8 Å from the fault's middle. A negative one means that the fault binds the guest. The record is for this charge alone, which needn't be the stable one.", "method": "r²SCAN, with plane waves and PAW, in a fixed periodic cell of 240 sites, in which the faults lie 16 Å apart and the guest 13.9 Å from its images. The learned potential PET-MAD, which knows no charge, relaxed 20 starts, with the guest or its neighbours pushed off each site. r²SCAN relaxed every atom, from each ideal site, and from six pushes of the guest or a neighbour, shaken and without symmetry. The plane waves faded out smoothly about a cutoff of 360 eV, with Gaussian smearing of 0.01 eV, and energies are taken to zero width. The k-mesh was 2×2×1, shifted off Γ. The DFT code's search for lower electronic states ran on each final structure, and included magnetic ones. HSE06 and PBEsol repeated the main sites as single points on r²SCAN's structures, at 300 and 300 eV. The structures were scaled by 1.000 for PBEsol, which brings the pure host to that functional's own volume. There is no spin–orbit coupling, and no vibration or temperature. Neighbours are listed out to 3.00 Å, or to 1.22 times the nearest one's distance if that is more.", "known_errors": "No segregation energy has been checked against a measurement. Wider or longer cells moved ten guests' energies by 0.003 eV (3%) on average, and at most by 0.019. A search with about three times the starts, and harder shakes, changed one of 32 cases drawn at random by over 0.01 eV: an interstitial H, by 0.08. None of those guests had a lone pair.", "doubts": ["Some of these results are doubtful; see the notes after them."], "segregation_energy_on_the_site_nearest_the_fault's_middle_eV": {"r2SCAN": -0.122, "HSE06": -0.113, "PBEsol": -0.114}, "agreement": "The methods agree on the sign. They span 0.009, or 8% of their mean size.", "lowest_site_near_the_fault": {"height_ang": -2.06, "segregation_energy_eV": {"r2SCAN": -0.285, "HSE06": -0.417, "PBEsol": -0.213}}, "sites": [{"height_ang": -1.24, "segregation_energy_eV": {"r2SCAN": -0.122, "HSE06": -0.113, "PBEsol": -0.114}, "r2SCAN": {"without_the_guest": {"stacking": "hexagonal", "neighbours_ang": "3 Ge at 2.459, 1 Ge at 2.478", "bader_charge_e": 0.0}, "neighbours_ang": "3 Ge at 2.748, 1 Ge at 2.771", "move_off_the_site_ang": 0.03, "bader_charge_e": -0.2, "gap_on_a_mesh_that_misses_the_band_edges_eV": 0.14}}, {"height_ang": -2.06, "segregation_energy_eV": {"r2SCAN": -0.285, "HSE06": -0.417, "PBEsol": -0.213}, "r2SCAN": {"without_the_guest": {"stacking": "cubic", "neighbours_ang": "4 Ge at 2.458", "bader_charge_e": 0.0}, "neighbours_ang": "3 Ge at 2.686", "move_off_the_site_ang": 0.2, "bader_charge_e": -0.22, "gap_on_a_mesh_that_misses_the_band_edges_eV": 0.79}}, {"height_ang": -4.52, "segregation_energy_eV": {"r2SCAN": 0.054}, "r2SCAN": {"without_the_guest": {"stacking": "cubic", "neighbours_ang": "4 Ge at 2.457", "bader_charge_e": 0.0}, "neighbours_ang": "1 Ge at 2.732, 3 Ge at 2.751", "move_off_the_site_ang": 0.01, "bader_charge_e": -0.18, "gap_on_a_mesh_that_misses_the_band_edges_eV": 0.11}}, {"height_ang": -5.33, "segregation_energy_eV": {"r2SCAN": 0.039}, "r2SCAN": {"without_the_guest": {"stacking": "cubic", "neighbours_ang": "4 Ge at 2.457", "bader_charge_e": 0.0}, "neighbours_ang": "4 Ge at 2.752", "move_off_the_site_ang": 0.0, "bader_charge_e": -0.18, "gap_on_a_mesh_that_misses_the_band_edges_eV": 0.1}}, {"height_ang": -7.79, "role": "the reference", "stands_at_eV": 0.0, "r2SCAN": {"without_the_guest": {"stacking": "cubic", "neighbours_ang": "4 Ge at 2.457", "bader_charge_e": 0.0}, "neighbours_ang": "1 Ge at 2.746, 3 Ge at 2.752", "move_off_the_site_ang": 0.0, "bader_charge_e": -0.2, "gap_on_a_mesh_that_misses_the_band_edges_eV": 0.16}}], "change_in_the_fault's_energy_for_each_percent_of_those_sites_mJ_per_m2": {"about": "It's an estimate for dilute guests spread at random, with no segregation. One part sums the energies on the 6 atomic planes of Ge nearest the fault, and is uncertain by about 2.7, from the reference alone. The other is from the clean fault's energies in the DFT code under biaxial strains of ±2%, as each per cent changes the lattice by +0.315%, taken as alike along all axes.", "r2SCAN": -6.5, "its_parts": {"from_the_sites": -8.1, "from_the_lattice": 1.6}}, "relaxation_volume_at_the_reference_from_the_cell's_pressure_r2SCAN_ang3": 21.6, "clean_fault_r2SCAN": {"energy_mJ_per_m2": 34.0, "expansion_along_the_normal_ang": 0.012, "volume_for_each_site_ang3": 22.88}, "perfect_crystal_r2SCAN": {"space_group": "Fd-3m (227)", "unstrained_cell_to_which_the_indices_refer": {"a_ang": 5.677, "b_ang": 5.677, "c_ang": 5.677, "alpha": 90.0, "beta": 90.0, "gamma": 90.0}, "bulk_modulus_at_fixed_shape_and_sites_GPa": 72, "unstrained_gap_eV": 0.36}, "structures_r2SCAN": {"about": "The atoms are those nearest the guest, in Å from it, with z along the fault's normal.", "cell_ang": [[12.042, -6.952, 0.0], [0.0, 13.905, 0.0], [0.0, 0.0, 32.798]], "at_a_height_of_-1.24_ang": ["Te 0.000 0.000 0.000", "Ge 2.239 1.293 -0.920", "Ge 0.015 -2.588 -0.926", "Ge -2.234 1.307 -0.927", "Ge 0.016 0.009 2.771", "Ge -2.043 1.191 3.306", "Ge 0.010 -2.365 3.306", "Ge -2.041 -3.519 -0.013", "Ge -4.068 -0.008 -0.013", "Ge 2.068 1.194 3.310", "Ge 2.030 3.541 -0.011", "Ge 4.082 -0.012 -0.011", "Ge 2.059 -3.529 -0.013", "Ge -2.026 3.547 -0.013", "Ge 0.008 -2.337 -3.356", "Ge -2.020 1.175 -3.356", "Ge 2.028 1.171 -3.354"], "at_the_reference": ["Te 0.000 0.000 0.000", "Ge 0.006 0.004 2.746", "Ge 2.246 1.297 -0.921", "Ge 0.006 -2.593 -0.922", "Ge -2.243 1.302 -0.922", "Ge -2.046 -3.515 0.011", "Ge -4.067 -0.014 0.011", "Ge 2.021 3.534 0.013", "Ge 4.071 -0.016 0.013", "Ge 2.050 -3.521 0.012", "Ge -2.024 3.537 0.012", "Ge 2.020 1.167 -3.343", "Ge -2.044 -1.180 3.324", "Ge -2.028 1.169 -3.343", "Ge -0.002 -2.340 -3.343", "Ge 2.053 -1.183 3.325", "Ge 0.002 2.370 3.325"]}, "notes_on_the_results": {"doubts": ["The two farthest sites differ by 0.039 eV, or 14% of the largest energy near the fault, so the reference is that uncertain.", "At some sites the cell has almost no gap, so a level is partly filled, and the guest needn't have the cell's charge.", "The lowest form found isn't the same at every site, so a lower one may have been missed at some."]}, "run_times": ["r²SCAN relaxation of the perfect crystal, in the DFT code (2 atoms): 8 s on 8 vCPUs (AMD EPYC).", "r²SCAN relaxation of a fault, with single points of it and of the perfect crystal, in the DFT code (20 atoms): 69 s on 16 vCPUs (AMD EPYC).", "a search of a guest's sites and forms on the learned potential PET-MAD (240 atoms): 104 s on 16 vCPUs (AMD EPYC).", "r²SCAN runs of the wide cell without a guest, in the DFT code, 2 runs (240 atoms): 43 to 154 s each on 16 vCPUs (AMD EPYC).", "r²SCAN relaxation and single point of a guest at one site, in the DFT code, 35 runs (240 atoms): 597 to 1,261 s each on 16 vCPUs (AMD EPYC).", "HSE06 single points on r²SCAN's structures, in the DFT code (240 atoms): 95 s on one H100.", "PBEsol search for the perfect crystal's volume, in the DFT code (2 atoms): 3 s on 8 vCPUs (AMD EPYC).", "PBEsol single points on r²SCAN's structures, in the DFT code, 3 runs (240 atoms): 342 to 419 s each on 16 vCPUs (AMD EPYC)."]}